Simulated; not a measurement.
{"material": "P2/c InTaO₄(110) on F-43m InAs(110)", "family": "junctions of semiconductors and insulators", "design": {"substrate": "InAs", "film": "InTaO4", "fit": 1}, "method": "One abrupt interface between two stoichiometric slabs in vacuum, at 0 K, with the film strained to the substrate. Indices are on the axes of each space group's standard setting. Each crystal was relaxed beforehand in r²SCAN+rVV10 in VASP. The learned potential PET-MAD ranked its faces and endings, and with D3 chose the arrangement, and but for magnetic metals and some other magnets set the film's thinning and inner displacements and each slab's far face, which DFT holds as they are. r²SCAN+rVV10 in our DFT code (PAW, 480 eV, dipole correction) relaxed up to 6 Å on each side of the interface, and the same atoms of each slab alone, for up to three pairs of endings. The values are those of the pair with the highest work of separation less the cost of its two cuts, which is the potential's less what the bare slabs gain in DFT. Band edges are those of the unstrained bulk crystals in HSE06, plus any spin–orbit shift from r²SCAN in VASP, lined up by the atoms' potentials in each slab's middle, and followed to the interface along any field there.", "check_against_measurements": {"summary": "The valence offsets were compared with published measurements on 103 pairs, whatever face was measured, and the conduction offsets on 40, many of them derived from measured gaps. They were 0.91 and 0.93 eV off (root mean square). Half of the valence offsets were within 0.38 eV, but 19 missed by over 1 eV, and the worst by 3.9 eV. Sorted afterwards, those with a face that is said to be made neutral by a partly filled plane, or with a warning of a field, did no better than predicting no change, and those with a gap of over 6 eV were about 1.2 eV off. The work and the dipole are unchecked. About a fifth of the library was added after this comparison: most of its magnets, ordered alloys and semimetals, every crystal of over 24 atoms, and those with Pr, Nd or a noble gas.", "properties": {"valence offset": {"bar": "missed, with a mean error in a change of 0.92 eV, against a bar of 0.35 and 1.76 for predicting no change", "least_change_taken_as_resolved": "0.95 eV"}, "conduction offset": {"bar": "missed, with a mean error in a change of 0.70 eV, against a bar of 0.35 and 1.42 for predicting no change", "least_change_taken_as_resolved": "0.95 eV"}}}, "known_limit": "Our DFT code often warns that a k-mesh, which is shifted off Γ, lacks the crystal's symmetry. For 107 bulk crystals with that warning, the HSE06 gaps were within 0.1 eV of VASP's. Its effect on the slabs is untested.", "warnings": ["Nothing tests how far the two crystals would react in time, or whether this interface could be grown. Other faces, endings or oxygen contents can give very different values."], "caution": "Some of these results are doubtful; see the notes after them.", "substrate": {"formula": "InAs", "space_group": "F-43m", "lattice_lengths_A": [6.088, 6.088, 6.088], "face": "(110)", "cells_in_the_ending": 1, "outer_planes_before_relaxing": "InAs, InAs at 2.2 Å", "on_the_relaxed_bare_face": "each element's outermost atom lies at a depth of 0.0 Å for As and 0.7 Å for In", "hse06_gap_eV": 0.29, "r2scan_rvv10_gap_without_spin_orbit_coupling_eV": 0.12, "spin_orbit_coupling_included": true, "bare_ionisation_energy_eV": 5.13, "bare_electron_affinity_eV": 4.84}, "film": {"formula": "InTaO4", "space_group": "P2/c", "lattice_lengths_A": [4.837, 5.782, 5.162], "face": "(110)", "cells_in_the_ending": 1, "outer_planes_before_relaxing": "InTaO₂, O₂ at 0.8 Å, O₂ at 2.0 Å, InTaO₂ at 2.7 Å", "on_the_relaxed_bare_face": "each element's outermost atom lies at a depth of 0.0 Å for O, 0.7 Å for In and 0.8 Å for Ta", "note": "The lattice lengths are the unstrained crystal's, and the bare levels the strained film's.", "hse06_gap_eV": 5.36, "r2scan_rvv10_gap_without_spin_orbit_coupling_eV": 4.31, "spin_orbit_coupling_included": true, "bare_ionisation_energy_eV": 8.21, "bare_electron_affinity_eV": 2.85}, "fit": "2 cells of InTaO₄(110) on 3 of InAs(110), with [1-10] along [1-1-2], in 78.6 Å² and 186 atoms; the film is strained by +2.3% and −1.2% in the plane and −0.4% along its normal", "values": {"valence_offset_eV": -2.89, "conduction_offset_eV": 2.17, "work_of_separation_J_per_m2": 0.63, "shortest_distance_across_A": 2.06, "interface_dipole_eV": 0.19, "alignment": "straddling (type I), with the lower conduction edge in InAs and the higher valence edge in InAs"}, "standard_errors": {}, "definitions": {"valence_offset_eV": "The film's valence edge less the substrate's.", "conduction_offset_eV": "The film's conduction edge less the substrate's.", "work_of_separation_J_per_m2": "The energy to part the interface into two relaxed slabs, with the film still strained.", "shortest_distance_across_A": "The shortest distance between an atom of the substrate and one of the film.", "interface_dipole_eV": "How far joining raises the film's levels against the substrate's, from where a common vacuum level puts them."}, "search": ["the learned potential PET-MAD, with D3's dispersion, relaxed 32 placings, and has a work of separation of 0.56 J/m² for this one", "InAs ends, before relaxing and in one cell of its face, in InAs, InAs at 2.2 Å", "InTaO₄ ends, before relaxing and in one cell of its face, in InTaO₂, O₂ at 0.8 Å, O₂ at 2.0 Å, InTaO₂ at 2.7 Å"], "other_endings": [], "bonding": "shortest distance across 2.06 Å (O–In, the film's atom first); contacts within 1.17 times their covalent radii and 0.7 Å of both atoms' shortest: O–In 2.5 per nm² at 2.06–2.25 Å, In–As 1.3 per nm² at 2.64 Å, Ta–As 1.3 per nm² at 2.94 Å", "structure": {"cell_A": [[4.305, 6.088, 0.0], [-8.609, 6.088, 0.0], [0.0, 0.0, 56.0]], "symbols": "In As In As In As In As In As In As In As In As In As In As In As In As In As In As In As In As In As In As In As In As In As In As In As In As In As In As In As In As In As In As In As In As In As O O Ta In O O O O In Ta O O O O Ta In O O O O In Ta O O O O Ta In O O O O In Ta O O O O Ta In O O O O In Ta O O O O Ta In O O O O In Ta O O O O Ta In O O O O In Ta O O O O Ta In O O O O In Ta O O O O Ta In O O O O In Ta O O O O Ta In O O O O In Ta O O O O Ta In O O O O In Ta O O", "substrate_atoms": 66, "positions_from_the_learned_potential_A": [[-4.3, 6.52, 7.64], [-2.15, 7.81, 6.9], [-2.14, 9.12, 9.21], [-4.3, 10.64, 9.34], [-4.3, 6.11, 11.49], [-2.15, 7.64, 11.43], [-2.15, 9.13, 13.61], [-4.3, 10.65, 13.61], [-4.3, 6.09, 15.76], [-2.15, 7.61, 15.76], [-2.15, 9.13, 17.91], [-4.3, 4.57, 17.91], [-4.3, 6.09, 20.06], [-2.15, 7.61, 20.06], [-2.15, 9.13, 22.22], [-4.3, 10.65, 22.22], [-4.3, 6.06, 24.38], [-2.16, 7.61, 24.35], [-2.17, 9.11, 26.51], [-4.32, 10.6, 26.4], [-4.39, 6.38, 28.39], [-2.2, 7.72, 28.67], [0.0, 0.43, 7.64], [-6.45, 7.81, 6.9], [-6.45, 9.12, 9.21], [0.01, 4.55, 9.34], [0.0, 0.02, 11.49], [-6.45, 7.64, 11.43], [-6.46, 9.13, 13.61], [0.0, 4.57, 13.61], [-4.3, 12.18, 15.76], [-6.46, 7.61, 15.76], [2.15, 3.04, 17.91], [-4.3, 10.65, 17.91], [0.0, 0.0, 20.06], [-6.46, 7.61, 20.06], [2.15, 3.04, 22.22], [0.0, 4.57, 22.22], [-0.02, 0.04, 24.31], [-6.45, 7.61, 24.35], [-6.47, 9.07, 26.55], [0.03, 4.55, 26.43], [0.14, 0.31, 28.15], [-6.49, 7.85, 28.85], [0.0, 6.52, 7.64], [-2.15, 1.72, 6.9], [-2.14, 3.03, 9.21], [-4.3, 4.55, 9.34], [0.0, 6.11, 11.49], [-2.15, 1.55, 11.43], [-2.15, 3.04, 13.61], [-4.3, 4.57, 13.61], [-0.0, 6.09, 15.76], [2.15, 7.61, 15.76], [-2.15, 3.04, 17.91], [-0.0, 4.57, 17.91], [0.0, 6.09, 20.06], [2.15, 7.61, 20.06], [-2.15, 3.04, 22.22], [-4.3, 4.57, 22.22], [0.01, 6.12, 24.33], [-2.16, 1.57, 24.43], [-2.13, 3.11, 26.63], [-4.33, 4.53, 26.55], [-0.13, 6.22, 28.4], [2.16, 7.49, 28.71], [-5.58, 8.77, 49.03], [-4.0, 11.88, 49.1], [-5.01, 10.46, 48.35], [-6.88, 7.22, 48.42], [-2.32, 8.1, 47.92], [-5.69, 5.67, 47.8], [-4.1, 10.17, 46.74], [1.06, 2.04, 46.64], [-3.05, 8.42, 46.01], [-5.15, 5.35, 46.07], [-1.2, 9.59, 45.82], [-4.89, 7.44, 45.81], [-6.75, 6.0, 45.04], [2.45, 3.87, 44.99], [-6.47, 8.1, 44.79], [-4.33, 11.19, 44.76], [-4.05, 5.26, 44.24], [-3.4, 9.36, 44.08], [-5.77, 7.79, 43.06], [3.52, 5.77, 42.91], [-4.84, 5.94, 42.38], [-2.69, 8.99, 42.37], [-3.02, 7.14, 42.17], [-6.72, 5.0, 42.14], [-4.26, 9.66, 41.32], [0.66, 1.43, 41.29], [-3.98, 11.75, 41.1], [-6.13, 8.72, 41.08], [-1.59, 8.89, 40.56], [-5.2, 6.87, 40.4], [-3.29, 11.41, 39.37], [1.7, 3.31, 39.21], [-2.36, 9.56, 38.69], [-4.51, 6.53, 38.67], [-4.85, 4.67, 38.48], [-4.24, 8.62, 38.44], [-6.09, 7.19, 37.63], [3.13, 5.05, 37.6], [-5.81, 9.29, 37.4], [-7.96, 6.25, 37.38], [-3.41, 6.42, 36.86], [-2.73, 10.49, 36.7], [-5.13, 8.94, 35.66], [-0.13, 0.87, 35.51], [-4.18, 7.11, 34.98], [-2.02, 10.19, 34.98], [-2.37, 8.34, 34.78], [-6.06, 6.22, 34.71], [-3.59, 10.86, 33.94], [1.3, 2.67, 33.81], [-7.67, 6.87, 33.66], [-5.41, 9.88, 33.69], [-5.2, 4.03, 33.17], [-4.41, 8.11, 32.88], [-7.04, 6.56, 31.98], [2.5, 4.47, 31.85], [-5.83, 5.01, 31.46], [-3.37, 7.93, 31.32], [-4.32, 6.21, 30.62], [-2.98, 9.72, 30.92], [-1.28, 5.73, 49.03], [0.3, 8.84, 49.1], [-0.71, 7.41, 48.35], [-2.58, 4.17, 48.42], [1.98, 5.05, 47.92], [-1.39, 2.62, 47.8], [0.21, 7.12, 46.74], [-3.25, 5.08, 46.64], [1.26, 5.38, 46.01], [-0.84, 2.31, 46.07], [3.1, 6.55, 45.82], [-0.58, 4.39, 45.81], [-2.45, 2.96, 45.04], [-1.85, 6.91, 44.99], [-2.16, 5.06, 44.79], [-0.02, 8.14, 44.76], [0.26, 2.22, 44.24], [0.9, 6.31, 44.08], [-1.47, 4.75, 43.06], [-0.78, 8.82, 42.91], [-0.54, 2.9, 42.38], [1.62, 5.95, 42.37], [1.28, 4.1, 42.17], [-2.41, 1.95, 42.14], [0.05, 6.62, 41.32], [-3.65, 4.48, 41.29], [0.32, 8.71, 41.1], [-1.83, 5.68, 41.08], [2.72, 5.85, 40.56], [-0.9, 3.83, 40.4], [1.01, 8.37, 39.37], [-2.61, 6.35, 39.21], [1.94, 6.52, 38.69], [-0.21, 3.48, 38.67], [-0.54, 1.63, 38.48], [0.07, 5.57, 38.44], [-1.78, 4.15, 37.63], [-1.17, 8.1, 37.6], [-1.5, 6.24, 37.4], [-3.66, 3.21, 37.38], [0.89, 3.38, 36.86], [1.58, 7.45, 36.7], [-0.79, 5.89, 35.7], [-4.44, 3.88, 35.53], [0.14, 4.04, 35.04], [2.27, 7.11, 34.98], [1.97, 5.26, 34.79], [-1.75, 3.13, 34.78], [0.7, 7.78, 33.95], [-3.01, 5.66, 33.92], [-3.29, 3.79, 33.72], [-1.15, 6.82, 33.8], [-0.98, 0.98, 33.11], [-0.27, 4.97, 33.13], [-2.73, 3.43, 32.0], [-1.78, 7.36, 31.91], [-1.68, 1.81, 31.28], [0.67, 4.37, 31.6], [0.12, 2.74, 31.01], [0.25, 5.57, 30.3]], "relaxed_positions_A": [[-4.3, 6.52, 7.64], [-2.15, 7.81, 6.9], [-2.14, 9.12, 9.21], [-4.3, 10.64, 9.34], [-4.3, 6.11, 11.49], [-2.15, 7.64, 11.43], [-2.15, 9.13, 13.61], [-4.3, 10.65, 13.61], [-4.3, 6.09, 15.76], [-2.15, 7.61, 15.76], [-2.15, 9.13, 17.91], [-4.3, 4.57, 17.91], [-4.3, 6.09, 20.06], [-2.15, 7.61, 20.06], [-2.15, 9.13, 22.22], [-4.3, 10.65, 22.22], [-4.29, 6.06, 24.38], [-2.15, 7.6, 24.34], [-2.16, 9.12, 26.49], [-4.31, 10.61, 26.42], [-4.36, 6.42, 28.38], [-2.16, 7.76, 28.68], [0.0, 0.43, 7.64], [-6.45, 7.81, 6.9], [-6.45, 9.12, 9.21], [0.01, 4.55, 9.34], [0.0, 0.02, 11.49], [-6.45, 7.64, 11.43], [-6.46, 9.13, 13.61], [0.0, 4.57, 13.61], [-4.3, 12.18, 15.76], [-6.46, 7.61, 15.76], [2.15, 3.04, 17.91], [-4.3, 10.65, 17.91], [0.0, 0.0, 20.06], [-6.46, 7.61, 20.06], [2.15, 3.04, 22.22], [0.0, 4.57, 22.22], [-0.01, 0.04, 24.33], [-6.44, 7.6, 24.36], [-6.46, 9.06, 26.56], [0.04, 4.55, 26.44], [0.19, 0.28, 28.23], [-6.46, 7.89, 28.89], [0.0, 6.52, 7.64], [-2.15, 1.72, 6.9], [-2.14, 3.03, 9.21], [-4.3, 4.55, 9.34], [0.0, 6.11, 11.49], [-2.15, 1.55, 11.43], [-2.15, 3.04, 13.61], [-4.3, 4.57, 13.61], [0.0, 6.09, 15.76], [2.15, 7.61, 15.76], [-2.15, 3.04, 17.91], [0.0, 4.57, 17.91], [0.0, 6.09, 20.06], [2.15, 7.61, 20.06], [-2.15, 3.04, 22.22], [-4.3, 4.57, 22.22], [0.01, 6.11, 24.33], [-2.16, 1.57, 24.44], [-2.12, 3.11, 26.63], [-4.32, 4.54, 26.56], [-0.11, 6.24, 28.41], [2.18, 7.49, 28.71], [-5.58, 8.78, 49.04], [-4.0, 11.89, 49.11], [-5.01, 10.47, 48.36], [-6.88, 7.23, 48.43], [-2.32, 8.1, 47.93], [-5.69, 5.68, 47.81], [-4.1, 10.18, 46.75], [1.06, 2.05, 46.65], [-3.05, 8.43, 46.02], [-5.15, 5.36, 46.08], [-1.2, 9.6, 45.83], [-4.88, 7.45, 45.82], [-6.75, 6.01, 45.05], [2.45, 3.88, 45.0], [-6.47, 8.11, 44.8], [-4.33, 11.2, 44.77], [-4.05, 5.27, 44.25], [-3.4, 9.36, 44.09], [-5.77, 7.8, 43.07], [3.53, 5.78, 42.92], [-4.84, 5.95, 42.39], [-2.69, 9.0, 42.38], [-3.02, 7.15, 42.18], [-6.71, 5.01, 42.15], [-4.26, 9.67, 41.33], [0.66, 1.44, 41.3], [-3.98, 11.76, 41.11], [-6.13, 8.73, 41.09], [-1.58, 8.9, 40.57], [-5.2, 6.88, 40.41], [-3.29, 11.42, 39.38], [1.7, 3.31, 39.22], [-2.36, 9.57, 38.7], [-4.51, 6.54, 38.68], [-4.85, 4.68, 38.49], [-4.24, 8.63, 38.45], [-6.08, 7.2, 37.64], [3.14, 5.06, 37.61], [-5.81, 9.3, 37.41], [-7.96, 6.26, 37.39], [-3.41, 6.43, 36.87], [-2.72, 10.5, 36.71], [-5.14, 8.95, 35.67], [-0.13, 0.89, 35.52], [-4.18, 7.13, 34.99], [-2.02, 10.2, 34.99], [-2.37, 8.35, 34.79], [-6.06, 6.22, 34.73], [-3.59, 10.86, 33.95], [1.29, 2.68, 33.8], [-7.66, 6.87, 33.66], [-5.42, 9.9, 33.68], [-5.21, 4.04, 33.16], [-4.44, 8.1, 32.91], [-7.03, 6.54, 31.98], [2.49, 4.48, 31.83], [-5.84, 4.98, 31.42], [-3.4, 7.92, 31.34], [-4.33, 6.23, 30.63], [-3.04, 9.72, 30.91], [-1.28, 5.74, 49.04], [0.31, 8.85, 49.11], [-0.7, 7.42, 48.36], [-2.57, 4.18, 48.43], [1.98, 5.06, 47.93], [-1.38, 2.63, 47.81], [0.21, 7.13, 46.75], [-3.24, 5.09, 46.65], [1.26, 5.38, 46.02], [-0.84, 2.32, 46.08], [3.1, 6.56, 45.83], [-0.58, 4.4, 45.82], [-2.45, 2.97, 45.05], [-1.85, 6.92, 45.0], [-2.16, 5.07, 44.8], [-0.02, 8.15, 44.77], [0.26, 2.23, 44.25], [0.91, 6.32, 44.09], [-1.47, 4.76, 43.07], [-0.78, 8.83, 42.92], [-0.54, 2.91, 42.39], [1.62, 5.96, 42.38], [1.29, 4.11, 42.18], [-2.41, 1.96, 42.15], [0.05, 6.63, 41.33], [-3.65, 4.49, 41.3], [0.32, 8.72, 41.11], [-1.83, 5.69, 41.09], [2.72, 5.86, 40.57], [-0.9, 3.83, 40.41], [1.01, 8.38, 39.38], [-2.61, 6.36, 39.22], [1.94, 6.53, 38.7], [-0.21, 3.49, 38.68], [-0.54, 1.64, 38.49], [0.07, 5.58, 38.45], [-1.78, 4.16, 37.64], [-1.17, 8.11, 37.61], [-1.5, 6.25, 37.41], [-3.65, 3.22, 37.39], [0.89, 3.39, 36.87], [1.58, 7.46, 36.71], [-0.78, 5.9, 35.71], [-4.44, 3.9, 35.53], [0.14, 4.05, 35.04], [2.27, 7.12, 34.99], [1.97, 5.27, 34.8], [-1.76, 3.14, 34.79], [0.71, 7.78, 33.95], [-3.01, 5.67, 33.92], [-3.29, 3.8, 33.72], [-1.15, 6.82, 33.8], [-0.97, 0.98, 33.13], [-0.28, 4.98, 33.13], [-2.73, 3.44, 32.0], [-1.81, 7.39, 31.92], [-1.7, 1.79, 31.29], [0.65, 4.36, 31.61], [0.1, 2.73, 31.0], [0.22, 5.58, 30.33]], "largest_force_eV_per_A": 0.062}, "notes_on_the_results": {"warnings": ["r²SCAN all but closes InAs's gap, so its edges are less sure.", "The joined cell has rearranged, moving an atom of O in InTaO₄ by 1.5 Å, and another search could end elsewhere.", "The crystals have begun to react or mix, and the values include that. These atoms have lost at least half of their shortest bonds to their own crystal, and are bonded to the other: 1 O of InTaO₄ (from In to In)."]}, "run_times": ["structure search with the learned potential PET-MAD and D3 (186 atoms): 454 s on 16 vCPUs (AMD EPYC).", "r²SCAN+rVV10 potentials and edges of a bulk crystal in our DFT code, 2 runs (2 to 12 atoms): 4 to 5 s each on 16 vCPUs (AMD EPYC).", "HSE06 band edges of a bulk crystal in our DFT code, 2 runs (2 to 12 atoms): 6 to 8 s each on 16 vCPUs (AMD EPYC).", "r²SCAN+rVV10 relaxation of a slab in our DFT code, 3 runs (66 to 186 atoms): 38 to 362 s each on 16 vCPUs (AMD EPYC, Intel Xeon).", "r²SCAN+rVV10 single point of a slab in our DFT code, 3 runs (66 to 186 atoms): 31 to 492 s each on 16 vCPUs (AMD EPYC, Intel Xeon)."]}